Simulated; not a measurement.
{"series": "Adsorption of the compounds MCl5 on W(110), with half a layer of O in threefold hollows (2×1)", "what_changes": "the central atom M", "about": "These values are gathered from the members' own records, and the series may have further members that aren't given here. A pair of members is compared in the methods that have both. The methods disagree on it if two put it in opposite orders, each by more than any stated margin, and it's otherwise too close to tell if one is within that margin. Signs are counted likewise. A percentage is null where the mean size is within the margin. Agreement between methods doesn't show that they're right.", "quantities": [{"quantity": "adsorption energy, in eV", "methods_and_checks": ["Plane-wave PAW DFT, with one adsorbate in a periodic slab's cell. A learned potential proposed the poses, r²SCAN+rVV10 relaxed the best, and the other functionals took its lowest structure, which they relaxed again on metals and left as it was elsewhere, so another form may be lower in them. Each value is for the lowest structure found in which the adsorbate stays whole, counted from the clean slab and the free adsorbate, and is negative for binding. A member that reacted in every start, or in effect in its lowest structure, is missing. Reactions weren't searched for and no barrier was calculated, so a member with no remark on a lower product may be only metastable too. Members can also differ in their cell, as each one's coverage shows, and unlike surfaces in their slab's thickness and in how fully they're ended."], "members": [{"member": "MoCl5", "note": "0.9 per nm²; Cl bonded to the surface's W at 2.52 Å; the search also met a lower product of a reaction, at -3.97 eV in r²SCAN+rVV10; its class is unchecked against measurements", "r²SCAN+rVV10": -2.44, "rev-vdW-DF2": -1.89}, {"member": "TaCl5", "note": "0.9 per nm²; Ta bonded to the surface's O at 2.00 Å; the search also met a lower product of a reaction, at -3.07 eV in r²SCAN+rVV10; its class is unchecked against measurements", "r²SCAN+rVV10": -1.74, "rev-vdW-DF2": -1.42}, {"member": "WCl5", "note": "0.9 per nm²; W bonded to the surface's O at 2.05 Å, with 1 W–Cl bond much stretched; the search also met a lower product of a reaction, at -3.51 eV in r²SCAN+rVV10; its class is unchecked against measurements; its own record has a doubt", "r²SCAN+rVV10": -2.23}], "agreement": {"margin": 0.05, "rev-vdW-DF2 against r²SCAN+rVV10": {"on_each_member's_sign": {"agree": 2, "disagree": 0}, "on_each_pair's_order": {"agree": 1, "disagree": 0}, "mean_difference": 0.435, "mean_absolute_difference_as_percent_of_the_mean_size": 20.8, "mean_absolute_difference_in_changes_between_members_as_percent_of_their_mean_size": 32.9}}}]}